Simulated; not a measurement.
{"series": "A film of wurtzite Al₀.₆₇Sc₀.₃₃N (0001), 8 cation planes thick, at the polar bulk's lattice, between two like electrodes, polarised upwards, with one N moved from the film's outermost layer into the electrode at the top face", "what_changes": "both electrodes", "about": "These values are gathered from the members' own records, and the series may have further members that aren't given here. A pair of members is compared in the methods that have both. The methods disagree on it if two put it in opposite orders, each by more than any stated margin, and it's otherwise too close to tell if one is within that margin. Signs are counted likewise. A percentage is null where the mean size is within the margin. Agreement between methods doesn't show that they're right.", "quantities": [{"quantity": "the energy to make the defect, in eV", "methods_and_checks": ["Each is a shorted, periodic stack at 0 K, relaxed in r²SCAN+rVV10 in VASP from one domain, with interfaces that the learned potential PET-MAD proposed. The other methods are single points on that structure. The electrodes are strained onto the film, by amounts and in cells that can differ between members. An alloy is one ordered arrangement. A stack with an electrode of pure Fe, Co or Ni has collinear spin, and any other has no spin, even if it's magnetic. A defect can trade electrons with the electrodes, and a charged one is then a sheet of charge, which can cost more than a dilute one would. These energies have no measured values to be checked against. Faces of nearly the same energy can have very different barriers, and the search can miss a lower one. Between HfO₂, Hf₀.₅Zr₀.₅O₂ and ZrO₂ on one electrode, beyond the usual shift between those films, 30% of the barriers differed by over 0.25 eV (14% of their mean), and the worst by 2.5 eV, which can reverse the change on switching. So such a difference may come from the face that was found, and not from the film or electrode."], "members": [{"member": "Al(111)", "note": "There is one in 55 Å², and the emptied site is 16.9 Å above the bottom cation plane and the atom is 23.1 Å above the bottom cation plane. Its cell has 55 Å², with an electrode strained by up to 1%. It has doubts on a distorted electrode.", "r²SCAN+rVV10": 2.66, "PBEsol": 2.38, "LDA": 2.3, "RPBE": 2.54}, {"member": "Ir(111)", "note": "There is one in 55 Å², and the emptied site is 17.2 Å above the bottom cation plane and the atom is 21.3 Å above the bottom cation plane. Its cell has 55 Å², with an electrode strained by up to 4%.", "r²SCAN+rVV10": 3.26, "PBEsol": 2.95, "LDA": 2.91, "RPBE": 3.19}, {"member": "Ir-ended IrAl(001)", "note": "There is one in 83 Å², and the emptied site is 17.0 Å above the bottom cation plane and the atom is 20.9 Å above the bottom cation plane. Its cell has 83 Å², with an electrode strained by up to 6%.", "r²SCAN+rVV10": 4.16, "PBEsol": 3.67, "LDA": 3.99, "RPBE": 2.76}, {"member": "Mo(110)", "note": "There is one in 83 Å², and the emptied site is 16.9 Å above the bottom cation plane and the atom is 20.9 Å above the bottom cation plane. Its cell has 83 Å², with an electrode strained by up to 4%.", "r²SCAN+rVV10": 2.12, "PBEsol": 1.52, "LDA": 1.49, "RPBE": 1.87}, {"member": "Pt(111)", "note": "There is one in 55 Å², and the emptied site is 17.0 Å above the bottom cation plane and the atom is 21.3 Å above the bottom cation plane. Its cell has 55 Å², with an electrode strained by up to 2%. It has doubts on a distorted electrode.", "r²SCAN+rVV10": 3.1, "PBEsol": 2.81, "LDA": 2.66, "RPBE": 3.3}, {"member": "Rh(111)", "note": "There is one in 83 Å², and the emptied site is 16.8 Å above the bottom cation plane and the atom is 21.1 Å above the bottom cation plane. Its cell has 83 Å², with an electrode strained by up to 1%. It has doubts on a distorted electrode.", "r²SCAN+rVV10": 2.76, "PBEsol": 2.26, "LDA": 2.17, "RPBE": 2.65}, {"member": "Rh-ended RhAl(001)", "note": "There is one in 83 Å², and the emptied site is 17.0 Å above the bottom cation plane and the atom is 20.7 Å above the bottom cation plane. Its cell has 83 Å², with an electrode strained by up to 5%.", "r²SCAN+rVV10": 4.51, "PBEsol": 4.17, "LDA": 4.42, "RPBE": 3.52}, {"member": "Ru(0001)", "note": "There is one in 83 Å², and the emptied site is 17.0 Å above the bottom cation plane and the atom is 20.6 Å above the bottom cation plane. Its cell has 83 Å², with an electrode strained by up to 1%. It has doubts on a distorted electrode.", "r²SCAN+rVV10": 3.16, "PBEsol": 2.66, "LDA": 2.63, "RPBE": 2.95}, {"member": "Ru-ended RuAl(001)", "note": "There is one in 83 Å², and the emptied site is 16.8 Å above the bottom cation plane and the atom is 22.2 Å above the bottom cation plane. Its cell has 83 Å², with an electrode strained by up to 5%.", "r²SCAN+rVV10": 3.11, "PBEsol": 2.6, "LDA": 2.52, "RPBE": 3.01}, {"member": "Si-ended CoSi₂(111)", "note": "There is one in 83 Å², and the emptied site is 17.0 Å above the bottom cation plane and the atom is 22.4 Å above the bottom cation plane. Its cell has 83 Å², with an electrode strained by up to 2%. It has doubts on a distorted electrode.", "r²SCAN+rVV10": 4.63, "PBEsol": 4.0, "LDA": 4.17, "RPBE": 3.7}, {"member": "Si-ended NiSi₂(111)", "note": "There is one in 83 Å², and the emptied site is 16.9 Å above the bottom cation plane and the atom is 22.3 Å above the bottom cation plane. Its cell has 83 Å², with an electrode strained by up to 3%. It has doubts on a distorted electrode.", "r²SCAN+rVV10": 4.77, "PBEsol": 4.13, "LDA": 4.13, "RPBE": 4.27}, {"member": "Ta-ended TaN(111)", "note": "There is one in 55 Å², and the emptied site is 16.7 Å above the bottom cation plane and the atom is 21.8 Å above the bottom cation plane. Its cell has 55 Å², with an electrode strained by up to 5%. It has doubts on a distorted electrode, a band edge that may pin a lower method and large moves of the atoms near its defect.", "r²SCAN+rVV10": 1.93, "PBEsol": 1.63, "LDA": 1.54, "RPBE": 1.99}, {"member": "Ti-ended TiN(111)", "note": "There is one in 55 Å², and the emptied site is 16.9 Å above the bottom cation plane and the atom is 23.2 Å above the bottom cation plane. Its cell has 55 Å², with an electrode strained by up to 6%.", "r²SCAN+rVV10": 8.46, "PBEsol": 7.99, "LDA": 8.18, "RPBE": 7.73}, {"member": "W(110)", "note": "There is one in 83 Å², and the emptied site is 16.9 Å above the bottom cation plane and the atom is 21.0 Å above the bottom cation plane. Its cell has 83 Å², with an electrode strained by up to 5%. It has doubts on a distorted electrode.", "r²SCAN+rVV10": 2.53, "PBEsol": 1.9, "LDA": 1.83, "RPBE": 2.27}], "agreement": {"margin": 0.05, "all methods": {"on_each_member's_sign": {"agree": 14, "disagree": 0}, "on_each_pair's_order": {"agree": 78, "disagree": 11, "too_close_to_tell": 2}}, "PBEsol against r²SCAN+rVV10": {"on_each_member's_sign": {"agree": 14, "disagree": 0}, "on_each_pair's_order": {"agree": 84, "disagree": 4, "too_close_to_tell": 3}, "mean_difference": -0.464, "mean_absolute_difference_as_percent_of_the_mean_size": 12.7, "mean_absolute_difference_in_changes_between_members_as_percent_of_their_mean_size": 9.4}, "LDA against r²SCAN+rVV10": {"on_each_member's_sign": {"agree": 14, "disagree": 0}, "on_each_pair's_order": {"agree": 83, "disagree": 3, "too_close_to_tell": 5}, "mean_difference": -0.444, "mean_absolute_difference_as_percent_of_the_mean_size": 12.2, "mean_absolute_difference_in_changes_between_members_as_percent_of_their_mean_size": 12.7}, "RPBE against r²SCAN+rVV10": {"on_each_member's_sign": {"agree": 14, "disagree": 0}, "on_each_pair's_order": {"agree": 82, "disagree": 7, "too_close_to_tell": 2}, "mean_difference": -0.386, "mean_absolute_difference_as_percent_of_the_mean_size": 11.6, "mean_absolute_difference_in_changes_between_members_as_percent_of_their_mean_size": 30.6}}}]}